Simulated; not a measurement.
{"reaction": "Zn(C2H5)2 + (CH3)3CNH2 → Zn((CH3)3CNH)(C2H5) + C2H6", "what": "Protolysis in the gas: the (CH3)3CNH of (CH3)3CNH2 takes the place of C2H5 on Zn, and that leaves with its H.", "about": "One reaction of two uncharged molecules in the gas. The first is a precursor for atomic layer or chemical vapour deposition, a fragment of one or the product of its earlier exchanges, and the other a co-reactant, etchant, by-product or radical that it may meet. Such reactions run where doses overlap, and are only analogues of those on a surface. The reaction was listed by rule, so the same pair may react faster in another way, and its molecules may never have been made. Each is taken as a monomer, though some, such as BH3 and many of Al's, dimerise. Formulas show which atoms are joined, and no multiple bonds.", "method": {"program": "PySCF 2.15.1, in Gaussian basis sets with density fitting. Elements beyond Kr have scalar-relativistic core potentials, and lighter ones no relativity.", "search": "The learned potential OrbMol-v2 searched each molecule's shapes, conformers and spins. It sought the path from random guesses with the bonds half made, and by drawing the free molecules together, and followed each saddle down on both sides. Isomers of one complex are taken to interconvert freely.", "structures": "The lowest few forms of each molecule and the lowest path's saddles were relaxed in ωB97X-D3(BJ), in def2-TZVP with def2-SVP on C and H. So were that path's intermediates, and the reactants' complex and the deepest one where the potential binds them by over 34 kJ/mol, in one whole spin. That functional also gave the harmonic vibrations (by finite differences), the dipoles, the Mayer bond orders and the Hirshfeld charges, whose free atoms are spherical, spin-restricted Hartree–Fock ones.", "energies": "Single points on those structures in def2-TZVPD, with no counterpoise correction. ωB97M-V is the main method, and each molecule has the spin that is lowest in it. Open shells are unrestricted, and so is a singlet saddle, pair's complex or molecule with a partly filled d shell, where ωB97X-D3(BJ) finds that lower. Those states were tested for stability only in that functional, from which the others start. The d⁰ molecules of Cr, Ru and Os were tested too, unless a doubt says otherwise, but are taken as open shells only where all four functionals prefer that by 8 kJ/mol or more, since exact exchange favours it. Other singlet molecules are restricted and untested. r²SCAN has no exact exchange, and usually puts barriers too low. Spin–orbit coupling is left out, but for the levels of free O, OH and halogen atoms, which are from separate first-order PBE0 runs in our DFT code.", "CCSD(T)": "On restricted Hartree–Fock orbitals with a frozen core, in def2-TZVPP, plus MP2's change on going to def2-QZVPP. It isn't extrapolated to a complete basis. Transition metals' outer s and p shells, and the d shells of Ga to Br and In to I, are correlated in these valence bases with no counterpoise correction, which overbinds their saddles and complexes (by up to 26 kJ/mol, or 39%, in a few tests in MP2).", "thermal_terms": "Ideal gases at 1 bar, of rigid rotors with unscaled harmonic vibrations, each in one conformer. The entropy of modes under about 100 cm⁻¹ is damped by Grimme's formula. All the methods share these terms.", "rates": "Transition-state theory from the free reactants over each saddle, with Eckart's tunnelling. That is in series with their meeting, as hard spheres 5 Å across, and with the products' parting, by detailed balance with such a meeting (or for a single product, with its falling apart at kT/h). They're forward rates, in the limit of high pressure, with any complex in a steady state. An error of 10 kJ/mol changes one eightfold at 300 °C. The shared entropies' error can be tenfold too, and isn't in the spread."}, "known_errors": ["Against measurements on small molecules, ωB97M-V missed three of our five marks. Its reaction enthalpies are off by 7 kJ/mol on average (8%) in 27 cases with no transition metal, which passed, and by 20 (24%) in 14 with one, which missed. Its 16 rates of abstraction are off threefold on average, which passed. Its 12 other rates are off twentyfold, and their changes between like cases by 106%, which missed. The worst are its only two of transition metals: Ti(NMe2)4 with NH3 is ten million times too slow, for no known reason, and Fe(CO)4 with H2, which changes spin, 20,000 times too fast. Its 20 activation energies are off by 7 kJ/mol (42%), which missed. In that order CCSD(T), which lacks that Ti case, is off by 6%, 16%, elevenfold, eightfold and 21%. Four more cases have no calculated rate. Nearly all the rates are of silanes and germanes, and none is of Mo, W, Ru, Rh or Ir, nor of an exchange between centres, a silylation, an addition to an oxo or a transfer of O.", "In 47 random cases with a rate, most of them small, a separate search from other random starts gave one over ten times higher in 1 (2%), by 300,000 times, and over ten times lower in 2.", "DFT refines only the potential's lowest saddle for a stage, unless that fails. "], "molecules": {"Zn(C2H5)2": {"spin": "singlet", "reacting_bonds": ["Zn–C 1.96 Å, order 0.97"], "charges_e": ["Zn +0.48"], "dipole_D": 0.13, "symmetry_number": 2}, "(CH3)3CNH2": {"spin": "singlet", "reacting_bonds": ["H–N 1.02 Å, order 0.99"], "dipole_D": 1.29, "symmetry_number": 1}, "Zn((CH3)3CNH)(C2H5)": {"spin": "singlet", "reacting_bonds": ["Zn–N 1.82 Å, order 0.99"], "charges_e": ["Zn +0.48"], "dipole_D": 0.2, "symmetry_number": 1}, "C2H6": {"spin": "singlet", "reacting_bonds": ["H–C 1.10 Å, order 0.98"], "dipole_D": 0.0, "symmetry_number": 6}}, "reaction_enthalpy_at_298_K_kJ_mol": {"ωB97M-V": -50.7, "PW6B95-D3(BJ)": -52.6, "PBE0-D3(BJ)": -48.9, "r²SCAN-D4": -55.1, "CCSD(T)": -54.9, "range": "6.2 kJ/mol, 12% of their mean size", "signs": "agree"}, "of_which_zero_point_kJ_mol": -1.6, "reaction_entropy_at_298_K_J_mol_K": -18.8, "ωB97M-V_reaction_free_energy_at_1_bar_kJ_mol": {"100 °C": -43.4, "200 °C": -40.9, "300 °C": -38.3, "400 °C": -35.6}, "paths": [{"whole_spin": "singlet", "tries": 208, "path": "The lowest found. A lower one may exist.", "stages": [{"saddle_between": "the reactants' complex and the products' complex, by descents on the potential, whose saddle is like this one", "imaginary_mode_cm-1": "1612i", "enthalpy_over_the_free_reactants_at_298_K_kJ_mol": {"ωB97M-V": 91.0, "PW6B95-D3(BJ)": 91.5, "PBE0-D3(BJ)": 79.1, "r²SCAN-D4": 72.9, "range": "18.6 kJ/mol, 22% of their mean size", "signs": "agree"}, "of_which_zero_point_kJ_mol": -10.6, "entropy_at_298_K_J_mol_K": -173.3, "parting": ["Zn–C 2.27 Å, order 0.46", "H–N 1.31 Å, order 0.39"], "forming": ["Zn–N 2.01 Å, order 0.53", "H–C 1.47 Å, order 0.46"], "other_bonds_between_the_two": ["Zn–H 1.87 Å, order 0.14"], "charge_on_the_first_reactants_atoms_e": 0.03, "structure_Å": "Zn 0.00 0.00 0.00; C -1.76 -1.13 0.88; H -1.38 -1.96 0.25; H -2.85 -1.15 0.67; C -1.50 -1.45 2.36; H -0.42 -1.47 2.59; H -1.95 -0.68 3.01; H -1.92 -2.42 2.68; C 1.79 -0.73 -0.31; H 2.54 -0.02 0.08; H 1.97 -0.77 -1.40; C 2.01 -2.12 0.30; H 1.89 -2.11 1.40; H 3.02 -2.52 0.09; H 1.29 -2.86 -0.09; C -2.44 3.29 1.39; H -3.06 2.57 1.94; H -3.01 3.61 0.50; H -2.28 4.17 2.02; C -1.11 2.65 0.98; C -0.35 2.18 2.23; H 0.62 1.72 1.95; H -0.14 3.02 2.90; H -0.94 1.43 2.78; C -0.25 3.66 0.21; H 0.71 3.21 -0.09; H -0.03 4.55 0.82; H -0.77 4.00 -0.70; N -1.36 1.47 0.14; H -1.87 1.73 -0.70; H -1.75 0.31 0.59"}], "lowest_complexes_found": [{"what": "the reactants' complex", "enthalpy_over_the_free_reactants_at_298_K_kJ_mol": {"ωB97M-V": -47.7, "PW6B95-D3(BJ)": -43.9, "PBE0-D3(BJ)": -45.9, "r²SCAN-D4": -47.6, "range": "3.8 kJ/mol, 8% of their mean size", "signs": "agree"}, "entropy_at_298_K_J_mol_K": -176.6, "parting": ["Zn–C 1.99 Å, order 0.95", "H–N 1.02 Å, order 0.95"], "forming": ["Zn–N 2.28 Å, order 0.23", "H–C 3.10 Å, order 0.00"], "charge_on_the_first_reactants_atoms_e": -0.2}]}], "rates": {"°C": [100, 200, 300, 400], "log10_rate_constant_cm3_per_molecule_and_s": {"ωB97M-V": [-27.4, -25.0, -23.4, -22.2], "PW6B95-D3(BJ)": [-27.4, -25.1, -23.4, -22.2], "PBE0-D3(BJ)": [-25.7, -23.7, -22.3, -21.3], "r²SCAN-D4": [-24.9, -23.1, -21.8, -20.8], "range": [2.5, 2.0, 1.6, 1.4]}, "ωB97M-V_log10_chance_per_collision": [-17.9, -15.6, -14.0, -12.8], "ωB97M-V_limited_at_300_°C_by": "a saddle", "ωB97M-V_tunnelling_factor_at_the_highest_saddle": [9.4, 3.3, 2.2, 1.7]}, "run_times": ["search over shapes, conformers and spins, with the learned potential OrbMol-v2, 4 runs (8 to 23 atoms): 12 to 89 s each on 4 vCPUs (AMD EPYC).", "ωB97X-D3(BJ) relaxations and vibrations, and single points in four functionals, in PySCF, 2 runs (15 to 23 atoms): 303 to 1,767 s each on 8 vCPUs (AMD EPYC, Intel Xeon).", "ωB97X-D3(BJ) relaxations and vibrations, and single points in four functionals, in PySCF, 2 runs (8 to 16 atoms): 34 to 340 s each on 4 vCPUs (AMD EPYC).", "search for a reaction's path, with the learned potential OrbMol-v2, 2 runs (31 atoms): 1,579 to 1,704 s each on 16 vCPUs (AMD EPYC).", "ωB97X-D3(BJ) saddle search and vibrations, and single points in four functionals, in PySCF (31 atoms): 3,521 s on 8 vCPUs (AMD EPYC).", "ωB97X-D3(BJ) relaxation of a complex, its vibrations, and single points in four functionals, in PySCF (31 atoms): 3,039 s on 8 vCPUs (AMD EPYC).", "CCSD(T) in a triple-zeta basis, and MP2 in that and a quadruple-zeta one, in PySCF, 2 runs (15 to 16 atoms): 439 to 1,568 s each on 16 vCPUs (AMD EPYC).", "CCSD(T) in a triple-zeta basis, and MP2 in that and a quadruple-zeta one, in PySCF (23 atoms): 8,340 s on 32 vCPUs (AMD EPYC).", "CCSD(T) in a triple-zeta basis, and MP2 in that and a quadruple-zeta one, in PySCF (8 atoms): 32 s on 4 vCPUs (Intel Xeon)."]}